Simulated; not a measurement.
{"series": "Diffusion of Zn along the Σ5 (210)[001] symmetric tilt boundary of metals", "what_changes": "the host", "about": "These values are gathered from the members' own records, and the series may have further members that aren't given here. A pair of members is compared in the methods that have both. The methods disagree on it if two put it in opposite orders, each by more than any stated margin, and it's otherwise too close to tell if one is within that margin. Signs are counted likewise. A percentage is null where the mean size is within the margin. Agreement between methods doesn't show that they're right.", "quantities": [{"quantity": "activation energy in the easiest direction, in eV", "methods_and_checks": ["r²SCAN forms and saddles in the DFT code, from a learned potential's search, with the other methods as single points on those structures, scaled to their own lattices. They're at 0 K, with one defect in a small periodic cell. Each activation energy counts from the lowest state in its own cell, so a boundary that binds the mover can have a higher one than the crystal and still carry more. H, B, C, N and O were made to travel only as interstitials. This sort missed its lab check, of activation energies in metals. Differences between guests in one metal were off by 0.41 eV, or 148% of their measured size. Differences between metals' self-diffusion were off by 0.50 eV, or 54% of their measured size. Most guests' measurements are of the triple product, which includes segregation, and were compared with the route's top over the guest in the perfect crystal. The median of three of our higher-energy boundaries stood for a polycrystal. Each was taken in its easiest direction, though a real polycrystal needs the harder ones too."], "members": [{"member": "Al (fcc)", "r²SCAN": 0.65, "PBEsol": 0.46, "RPBE": 0.46}, {"member": "Cu (fcc)", "note": "For Zn in place of Cu, with one Cu vacancy, at the boundary: its highest hop along [001] moves 6 atoms at once, by 6.9 Å in all, in a cell only 8.8 Å wide, so its barrier may depend on that width.", "r²SCAN": 0.85, "PBEsol": 0.83, "RPBE": 0.7}, {"member": "Mo (bcc)", "note": "For Zn in place of Mo, with one Mo vacancy, at the boundary: in this narrow cell it can travel through its periodic image, by a closed row of displaced atoms or by leaving a part of itself behind, which is no lone defect's route. Such forms, and the hops whose proposed paths do so, were set aside. For Zn as an interstitial, or on a site beside an interstitial Mo atom, at the boundary: in this narrow cell it can travel through its periodic image, by a closed row of displaced atoms or by leaving a part of itself behind, which is no lone defect's route. Such forms, and the hops whose proposed paths do so, were set aside. ", "r²SCAN": 2.1, "PBEsol": 2.12, "RPBE": 1.98}, {"member": "Rh (fcc)", "r²SCAN": 1.77, "PBEsol": 1.89, "RPBE": 1.63}, {"member": "Ir (fcc)", "r²SCAN": 2.54, "PBEsol": 2.62, "RPBE": 2.4}], "agreement": {"margin": 0.05, "all methods": {"on_each_member's_sign": {"agree": 5, "disagree": 0}, "on_each_pair's_order": {"agree": 10, "disagree": 0}}, "PBEsol against r²SCAN": {"on_each_member's_sign": {"agree": 5, "disagree": 0}, "on_each_pair's_order": {"agree": 10, "disagree": 0}, "mean_difference": 0.002, "mean_absolute_difference_as_percent_of_the_mean_size": 5.4, "mean_absolute_difference_in_changes_between_members_as_percent_of_their_mean_size": 14.3}, "RPBE against r²SCAN": {"on_each_member's_sign": {"agree": 5, "disagree": 0}, "on_each_pair's_order": {"agree": 10, "disagree": 0}, "mean_difference": -0.148, "mean_absolute_difference_as_percent_of_the_mean_size": 9.4, "mean_absolute_difference_in_changes_between_members_as_percent_of_their_mean_size": 3.0}}}, {"quantity": "segregation energy of the lowest state, in eV (negative where it's bound)", "methods_and_checks": ["r²SCAN forms and saddles in the DFT code, from a learned potential's search, with the other methods as single points on those structures, scaled to their own lattices. They're at 0 K, with one defect in a small periodic cell. Each activation energy counts from the lowest state in its own cell, so a boundary that binds the mover can have a higher one than the crystal and still carry more. H, B, C, N and O were made to travel only as interstitials. This sort missed its lab check, of activation energies in metals. Differences between guests in one metal were off by 0.41 eV, or 148% of their measured size. Differences between metals' self-diffusion were off by 0.50 eV, or 54% of their measured size. Most guests' measurements are of the triple product, which includes segregation, and were compared with the route's top over the guest in the perfect crystal. The median of three of our higher-energy boundaries stood for a polycrystal. Each was taken in its easiest direction, though a real polycrystal needs the harder ones too."], "members": [{"member": "Al (fcc)", "r²SCAN": -0.21, "PBEsol": -0.19, "RPBE": -0.15}, {"member": "Cu (fcc)", "note": "For Zn in place of Cu, with one Cu vacancy, at the boundary: its highest hop along [001] moves 6 atoms at once, by 6.9 Å in all, in a cell only 8.8 Å wide, so its barrier may depend on that width.", "r²SCAN": -0.16, "PBEsol": -0.17, "RPBE": -0.15}, {"member": "Mo (bcc)", "note": "For Zn in place of Mo, with one Mo vacancy, at the boundary: in this narrow cell it can travel through its periodic image, by a closed row of displaced atoms or by leaving a part of itself behind, which is no lone defect's route. Such forms, and the hops whose proposed paths do so, were set aside. For Zn as an interstitial, or on a site beside an interstitial Mo atom, at the boundary: in this narrow cell it can travel through its periodic image, by a closed row of displaced atoms or by leaving a part of itself behind, which is no lone defect's route. Such forms, and the hops whose proposed paths do so, were set aside. ", "r²SCAN": -0.63, "PBEsol": -0.56, "RPBE": -0.52}, {"member": "Rh (fcc)", "r²SCAN": -0.25, "PBEsol": -0.32, "RPBE": -0.24}, {"member": "Ir (fcc)", "r²SCAN": -0.37, "PBEsol": -0.44, "RPBE": -0.35}], "agreement": {"margin": 0.05, "all methods": {"on_each_member's_sign": {"agree": 5, "disagree": 0}, "on_each_pair's_order": {"agree": 8, "disagree": 0, "too_close_to_tell": 2}}, "PBEsol against r²SCAN": {"on_each_member's_sign": {"agree": 5, "disagree": 0}, "on_each_pair's_order": {"agree": 8, "disagree": 0, "too_close_to_tell": 2}, "mean_difference": -0.012, "mean_absolute_difference_as_percent_of_the_mean_size": 14.8, "mean_absolute_difference_in_changes_between_members_as_percent_of_their_mean_size": 33.6}, "RPBE against r²SCAN": {"on_each_member's_sign": {"agree": 5, "disagree": 0}, "on_each_pair's_order": {"agree": 8, "disagree": 0, "too_close_to_tell": 2}, "mean_difference": 0.042, "mean_absolute_difference_as_percent_of_the_mean_size": 13.0, "mean_absolute_difference_in_changes_between_members_as_percent_of_their_mean_size": 22.7}}}, {"quantity": "activation energy in the easiest direction less the perfect crystal's, in eV", "methods_and_checks": ["r²SCAN forms and saddles in the DFT code, from a learned potential's search, with the other methods as single points on those structures, scaled to their own lattices. They're at 0 K, with one defect in a small periodic cell. Each activation energy counts from the lowest state in its own cell, so a boundary that binds the mover can have a higher one than the crystal and still carry more. H, B, C, N and O were made to travel only as interstitials. This sort missed its lab check, of activation energies in metals. Differences between guests in one metal were off by 0.41 eV, or 148% of their measured size. Differences between metals' self-diffusion were off by 0.50 eV, or 54% of their measured size. Most guests' measurements are of the triple product, which includes segregation, and were compared with the route's top over the guest in the perfect crystal. The median of three of our higher-energy boundaries stood for a polycrystal. Each was taken in its easiest direction, though a real polycrystal needs the harder ones too."], "members": [{"member": "Al (fcc)", "r²SCAN": -0.76, "PBEsol": -0.83, "RPBE": -0.71}, {"member": "Cu (fcc)", "note": "For Zn in place of Cu, with one Cu vacancy, at the boundary: its highest hop along [001] moves 6 atoms at once, by 6.9 Å in all, in a cell only 8.8 Å wide, so its barrier may depend on that width.", "r²SCAN": -1.05, "PBEsol": -1.18, "RPBE": -0.94}, {"member": "Mo (bcc)", "note": "For Zn in place of Mo, with one Mo vacancy, at the boundary: in this narrow cell it can travel through its periodic image, by a closed row of displaced atoms or by leaving a part of itself behind, which is no lone defect's route. Such forms, and the hops whose proposed paths do so, were set aside. For Zn as an interstitial, or on a site beside an interstitial Mo atom, at the boundary: in this narrow cell it can travel through its periodic image, by a closed row of displaced atoms or by leaving a part of itself behind, which is no lone defect's route. Such forms, and the hops whose proposed paths do so, were set aside. ", "r²SCAN": -2.26, "PBEsol": -2.06, "RPBE": -1.93}, {"member": "Rh (fcc)", "r²SCAN": -1.71, "PBEsol": -1.93, "RPBE": -1.61}, {"member": "Ir (fcc)", "r²SCAN": -1.57, "PBEsol": -1.81, "RPBE": -1.48}], "agreement": {"margin": 0.05, "all methods": {"on_each_member's_sign": {"agree": 5, "disagree": 0}, "on_each_pair's_order": {"agree": 10, "disagree": 0}}, "PBEsol against r²SCAN": {"on_each_member's_sign": {"agree": 5, "disagree": 0}, "on_each_pair's_order": {"agree": 10, "disagree": 0}, "mean_difference": -0.092, "mean_absolute_difference_as_percent_of_the_mean_size": 11.7, "mean_absolute_difference_in_changes_between_members_as_percent_of_their_mean_size": 28.1}, "RPBE against r²SCAN": {"on_each_member's_sign": {"agree": 5, "disagree": 0}, "on_each_pair's_order": {"agree": 10, "disagree": 0}, "mean_difference": 0.136, "mean_absolute_difference_as_percent_of_the_mean_size": 9.3, "mean_absolute_difference_in_changes_between_members_as_percent_of_their_mean_size": 15.8}}}, {"quantity": "activation energy of that mover's dilute flux in the easiest direction less the perfect crystal's, in eV (with the segregation energy counted)", "methods_and_checks": ["r²SCAN forms and saddles in the DFT code, from a learned potential's search, with the other methods as single points on those structures, scaled to their own lattices. They're at 0 K, with one defect in a small periodic cell. Each activation energy counts from the lowest state in its own cell, so a boundary that binds the mover can have a higher one than the crystal and still carry more. H, B, C, N and O were made to travel only as interstitials. This sort missed its lab check, of activation energies in metals. Differences between guests in one metal were off by 0.41 eV, or 148% of their measured size. Differences between metals' self-diffusion were off by 0.50 eV, or 54% of their measured size. Most guests' measurements are of the triple product, which includes segregation, and were compared with the route's top over the guest in the perfect crystal. The median of three of our higher-energy boundaries stood for a polycrystal. Each was taken in its easiest direction, though a real polycrystal needs the harder ones too."], "members": [{"member": "Al (fcc)", "r²SCAN": -0.97, "PBEsol": -1.01, "RPBE": -0.86}, {"member": "Cu (fcc)", "note": "For Zn in place of Cu, with one Cu vacancy, at the boundary: its highest hop along [001] moves 6 atoms at once, by 6.9 Å in all, in a cell only 8.8 Å wide, so its barrier may depend on that width.", "r²SCAN": -1.22, "PBEsol": -1.35, "RPBE": -1.09}, {"member": "Mo (bcc)", "note": "For Zn in place of Mo, with one Mo vacancy, at the boundary: in this narrow cell it can travel through its periodic image, by a closed row of displaced atoms or by leaving a part of itself behind, which is no lone defect's route. Such forms, and the hops whose proposed paths do so, were set aside. For Zn as an interstitial, or on a site beside an interstitial Mo atom, at the boundary: in this narrow cell it can travel through its periodic image, by a closed row of displaced atoms or by leaving a part of itself behind, which is no lone defect's route. Such forms, and the hops whose proposed paths do so, were set aside. ", "r²SCAN": -2.89, "PBEsol": -2.62, "RPBE": -2.45}, {"member": "Rh (fcc)", "r²SCAN": -1.96, "PBEsol": -2.25, "RPBE": -1.85}, {"member": "Ir (fcc)", "r²SCAN": -1.93, "PBEsol": -2.25, "RPBE": -1.83}], "agreement": {"margin": 0.05, "all methods": {"on_each_member's_sign": {"agree": 5, "disagree": 0}, "on_each_pair's_order": {"agree": 9, "disagree": 0, "too_close_to_tell": 1}}, "PBEsol against r²SCAN": {"on_each_member's_sign": {"agree": 5, "disagree": 0}, "on_each_pair's_order": {"agree": 9, "disagree": 0, "too_close_to_tell": 1}, "mean_difference": -0.102, "mean_absolute_difference_as_percent_of_the_mean_size": 11.7, "mean_absolute_difference_in_changes_between_members_as_percent_of_their_mean_size": 31.2}, "RPBE against r²SCAN": {"on_each_member's_sign": {"agree": 5, "disagree": 0}, "on_each_pair's_order": {"agree": 9, "disagree": 0, "too_close_to_tell": 1}, "mean_difference": 0.178, "mean_absolute_difference_as_percent_of_the_mean_size": 9.9, "mean_absolute_difference_in_changes_between_members_as_percent_of_their_mean_size": 15.3}}}]}